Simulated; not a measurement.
{"formula": "CaLaGa3O7", "space_group": "P2_1", "property": "Bader charges", "method": {"name": "r²SCAN, with Bader's analysis of the density", "program": "our DFT code", "known_error": "In our tests on over 100 crystals, our DFT code's and VASP's mean charges of an element differed by 0.01 e in the median, and by about 0.3 e at most, in perchlorates, where our DFT code's match a calculation with all the electrons."}, "notes": ["Sites are numbered by element in the order of the structure's list, and are given only where an element's atoms differ by 0.05 e or more.", "A Bader charge is not an oxidation state: in a salt it's usually smaller, and in an alloy it also counts how the atoms share the space.", "Our own script averages the atoms' charges, and gives any maximum of the density on a bond between two like atoms of a non-metal or metalloid to those atoms.", "The remaining notes are on the crystal's structure and ground state.", "The gap in r²SCAN is typically 20 to 30% too narrow, by our tests."], "caution": "The crystal's structure or ground state is in some doubt; see the notes after the results.", "values": {"mean_charges_e": {"Ca": 1.65, "La": 2.24, "Ga": 1.89, "O": -1.36}, "charges_of_unlike_sites_e": {"Ga1": 1.87, "Ga2": 1.87, "Ga3": 1.92}, "mean_basin_volumes_Å3": {"Ca": 13.1, "La": 18.6, "Ga": 8.8, "O": 15.5}}, "structure": {"cell": {"a": 5.274, "b": 7.948, "c": 7.948, "beta": 89.73}, "sites": [["Ca", "2a", 0.0275, 0, 0.4226], ["La", "2a", 0.0006, 0.1817, 0.9047], ["Ga", "2a", 0.463, 0.4862, 0.8848], ["Ga", "2a", 0.4714, 0.1989, 0.598], ["Ga", "2a", 0.495, 0.3421, 0.2401], ["O", "2a", 0.1877, 0.6973, 0.3864], ["O", "2a", 0.1958, 0.9766, 0.1085], ["O", "2a", 0.2769, 0.4154, 0.0751], ["O", "2a", 0.2997, 0.0092, 0.6778], ["O", "2a", 0.2992, 0.6898, 0.866], ["O", "2a", 0.3033, 0.3602, 0.7242], ["O", "2a", 0.309, 0.2285, 0.3968]], "relaxed_in": "r²SCAN", "starting_structure": "a guess, made by putting other elements into another crystal's structure, and relaxing or resizing it with learned potentials"}, "ground_state": {"method": "r²SCAN", "program": "our DFT code", "energy_above_hull_meV_per_atom": 0, "magnetic_order": "none"}, "notes_on_the_results": {"notes": ["The remaining notes are on the crystal's structure and ground state.", "Learned potentials relaxed some other structures of this formula and put them higher, and DFT didn't calculate them, so one may still be lower."]}, "run_times": {"this_property": ["Our DFT code, r²SCAN single point with Bader charges (24 atoms, 126 k-points): 29 s on 16 vCPUs (AMD EPYC)."]}}